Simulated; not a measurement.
{"formula": "V5TcSi2", "space_group": "P-4m2", "property": "plasma frequency and Fermi velocity", "method": {"name": "r²SCAN", "program": "The DFT code and BoltzTraP2 26.3.1", "known_error": "In our tests on 28 metals, its plasma frequencies missed the measured ones by 13% in the median and were mostly too high, most of all in the magnets Fe and FeSn, at 1.7 and 2.6 times the measured."}, "notes": ["BoltzTraP2 interpolated the bands from 196 irreducible k-points. The sums over the Fermi surface are at 300 K, without spin–orbit coupling. The plasma frequency is Drude's, unscreened. All electrons are taken to have one mean free path λ, which isn't calculated. Correlations that make electrons heavier are left out."], "structure": {"cell": {"a": 4.661, "c": 4.715}, "sites": [["V", "1a", 0, 0, 0], ["V", "4k", 0.2515, 0.5, 0.2508], ["Tc", "1d", 0, 0, 0.5], ["Si", "2g", 0, 0.5, 0.7578]], "relaxed_in": "r²SCAN", "starting_structure": "a guess, made by putting other elements into another crystal's structure, and relaxing or resizing it with learned potentials"}, "values": {"plasma_frequency_eV": 1.71, "rms_fermi_velocity_1e5_m_per_s": 1.88, "resistivity_times_mean_free_path_1e-16_ohm_m2": 36.0, "lowest_plasma_frequency_eV": 1.69, "highest_plasma_frequency_eV": 1.76, "resistivity_times_mean_free_path_along_best_axis_1e-16_ohm_m2": 33.7, "resistivity_times_mean_free_path_along_worst_axis_1e-16_ohm_m2": 37.3}, "ground_state": {"method": "r²SCAN", "program": "dft", "energy_above_hull_meV_per_atom": 0, "magnetic_order": "none"}, "notes_on_the_results": {"notes": ["The plasma frequency is 1.69 eV in the ab plane and 1.76 along c, with a root mean square of 1.71. On their own k-mesh, these sums have 0.41 states per eV and atom at the Fermi level.", "The resistivity times λ is 37.3 × 10⁻¹⁶ Ω m² in the ab plane and 33.7 along c, with a harmonic mean of 36.0."]}, "run_times": {"this_property": ["r²SCAN single point with band energies, 2 runs (8 atoms, 432 k-points): 24 s (bands at 80 k-points) and 37 s (bands at 196 k-points) on 4 vCPUs (Intel Xeon).", "r²SCAN single point with band energies (8 atoms, 432 k-points, bands at 320 k-points): 20 s on 16 vCPUs (Intel Xeon).", "BoltzTraP2, band interpolation and Boltzmann transport, 2 runs (8 atoms, 10 bands): 4 s (80 irreducible k-points) and 4 s (196 irreducible k-points) on 4 vCPUs (Intel Xeon).", "Together these used 9.9 vCPU-minutes."]}}